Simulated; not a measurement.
{"formula": "Sr4CaB3N6", "space_group": "Im-3m", "property": "Bader charges", "method": {"name": "r²SCAN, with Bader's analysis of the density", "program": "our DFT code", "known_error": "In our tests on over 100 crystals, our DFT code's and VASP's mean charges of an element differed by 0.01 e in the median, and by about 0.3 e at most, in perchlorates, where our DFT code's match a calculation with all the electrons."}, "notes": ["A Bader charge is not an oxidation state: in a salt it's usually smaller, and in an alloy it also counts how the atoms share the space.", "Our own script averages the atoms' charges, and gives any maximum of the density on a bond between two like atoms of a non-metal or metalloid to those atoms.", "Electrons between the atoms, as in an electride, count as an atom's unless the density has a maximum there."], "values": {"mean_charges_e": {"Sr": 1.49, "Ca": 1.46, "B": 2.07, "N": -2.27}, "mean_basin_volumes_Å3": {"Sr": 18.2, "Ca": 11.4, "B": 4.0, "N": 20.5}}, "structure": {"cell": {"a": 7.599}, "sites": [["Sr", "8c", 0.25, 0.25, 0.25], ["Ca", "2a", 0, 0, 0], ["B", "6b", 0, 0.5, 0.5], ["N", "12e", 0.3219, 0, 0]], "relaxed_in": "r²SCAN", "starting_structure": "a guess, made by putting other elements into another crystal's structure, and relaxing or resizing it with learned potentials"}, "ground_state": {"method": "r²SCAN", "program": "our DFT code", "energy_above_hull_meV_per_atom": 15, "magnetic_order": "none"}, "notes_on_the_results": {"notes": ["The remaining notes are on the crystal's structure and ground state.", "The ground state's Fermi level lies about 1.1 eV above a gap of about 2.6 eV, with 1 electron between them for every 14 atoms."]}, "run_times": {"this_property": ["Our DFT code, r²SCAN single point with Bader charges (14 atoms, 8×8×8 k-mesh): 13 s on 4 vCPUs (AMD EPYC)."]}}